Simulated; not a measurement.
{"reaction": "NbF5 + GeH2 → Nb(GeH2F)F4", "what": "Insertion in the gas: GeH2 inserts into the Nb–F bond.", "about": "One reaction of two uncharged molecules in the gas. The first is a precursor for atomic layer or chemical vapour deposition, a fragment of one or the product of its earlier exchanges, and the other a co-reactant, etchant, by-product or radical that it may meet. Such reactions run where doses overlap, and are only analogues of those on a surface. The reaction was listed by rule, so the same pair may react faster in another way, and its molecules may never have been made. Each is taken as a monomer, though some, such as BH3 and many of Al's, dimerise. Formulas show which atoms are joined, and no multiple bonds.", "method": {"program": "PySCF 2.15.1, in Gaussian basis sets with density fitting. Elements beyond Kr have scalar-relativistic core potentials, and lighter ones no relativity.", "search": "The learned potential OrbMol-v2 searched each molecule's shapes, conformers and spins. It sought the path from random guesses with the bonds half made, and by drawing the free molecules together, and followed each saddle down on both sides. Isomers of one complex are taken to interconvert freely.", "structures": "The lowest few forms of each molecule and the lowest path's saddles were relaxed in ωB97X-D3(BJ), in def2-TZVP with def2-SVP on C and H. So were that path's intermediates, and the reactants' complex and the deepest one where the potential binds them by over 34 kJ/mol, in one whole spin. That functional also gave the harmonic vibrations (by finite differences), the dipoles, the Mayer bond orders and the Hirshfeld charges, whose free atoms are spherical, spin-restricted Hartree–Fock ones.", "energies": "Single points on those structures in def2-TZVPD, with no counterpoise correction. ωB97M-V is the main method, and each molecule has the spin that is lowest in it. Open shells are unrestricted, and so is a singlet saddle, pair's complex or molecule with a partly filled d shell, where ωB97X-D3(BJ) finds that lower. Those states were tested for stability only in that functional, from which the others start. The d⁰ molecules of Cr, Ru and Os were tested too, unless a doubt says otherwise, but are taken as open shells only where all four functionals prefer that by 8 kJ/mol or more, since exact exchange favours it. Other singlet molecules are restricted and untested. r²SCAN has no exact exchange, and usually puts barriers too low. Spin–orbit coupling is left out, but for the levels of free O, OH and halogen atoms, which are from separate first-order PBE0 runs in our DFT code.", "CCSD(T)": "On restricted Hartree–Fock orbitals with a frozen core, in def2-TZVPP, plus MP2's change on going to def2-QZVPP. It isn't extrapolated to a complete basis. Transition metals' outer s and p shells, and the d shells of Ga to Br and In to I, are correlated in these valence bases with no counterpoise correction, which overbinds their saddles and complexes (by up to 26 kJ/mol, or 39%, in a few tests in MP2).", "thermal_terms": "Ideal gases at 1 bar, of rigid rotors with unscaled harmonic vibrations, each in one conformer. The entropy of modes under about 100 cm⁻¹ is damped by Grimme's formula. All the methods share these terms.", "rates": "Transition-state theory from the free reactants over each saddle, with Eckart's tunnelling. That is in series with their meeting, as hard spheres 5 Å across, and with the products' parting, by detailed balance with such a meeting (or for a single product, with its falling apart at kT/h). They're forward rates, in the limit of high pressure, with any complex in a steady state. An error of 10 kJ/mol changes one eightfold at 300 °C. The shared entropies' error can be tenfold too, and isn't in the spread."}, "known_errors": ["Against measurements on small molecules, ωB97M-V missed three of our five marks. Its reaction enthalpies are off by 7 kJ/mol on average (8%) in 27 cases with no transition metal, which passed, and by 20 (24%) in 14 with one, which missed. Its 16 rates of abstraction are off threefold on average, which passed. Its 12 other rates are off twentyfold, and their changes between like cases by 106%, which missed. The worst are its only two of transition metals: Ti(NMe2)4 with NH3 is ten million times too slow, for no known reason, and Fe(CO)4 with H2, which changes spin, 20,000 times too fast. Its 20 activation energies are off by 7 kJ/mol (42%), which missed. In that order CCSD(T), which lacks that Ti case, is off by 6%, 16%, elevenfold, eightfold and 21%. Four more cases have no calculated rate. Nearly all the rates are of silanes and germanes, and none is of Mo, W, Ru, Rh or Ir, nor of an exchange between centres, a silylation, an addition to an oxo or a transfer of O.", "In 47 random cases with a rate, most of them small, a separate search from other random starts gave one over ten times higher in 1 (2%), by 300,000 times, and over ten times lower in 2.", "DFT refines only the potential's lowest saddle for a stage, unless that fails. "], "molecules": {"NbF5": {"spin": "singlet", "reacting_bonds": ["Nb–F 1.87 Å, order 0.93"], "charges_e": ["Nb +1.16"], "dipole_D": 0.01, "symmetry_number": 6}, "GeH2": {"spin": "singlet", "dipole_D": 0.05, "symmetry_number": 2}, "Nb(GeH2F)F4": {"search": "This form is from a further search, which drew its ligands' loose donor atoms to the metal. It's 14 kJ/mol under the first search's in ωB97M-V, from which the path was sought.", "spin": "singlet", "reacting_bonds": ["Nb–Ge 2.59 Å, order 0.89", "Ge–F 1.88 Å, order 0.57"], "charges_e": ["Nb +0.95", "Ge +0.27"], "dipole_D": 2.91, "symmetry_number": 1}}, "the_parted_bond_in_the_product": "Nb–F 2.22 Å, order 0.30", "reaction_enthalpy_at_298_K_kJ_mol": {"ωB97M-V": -82.0, "PW6B95-D3(BJ)": -90.7, "PBE0-D3(BJ)": -92.4, "r²SCAN-D4": -98.9, "CCSD(T)": -88.0, "range": "16.9 kJ/mol, 19% of their mean size", "signs": "agree"}, "of_which_zero_point_kJ_mol": 13.5, "reaction_entropy_at_298_K_J_mol_K": -150.0, "ωB97M-V_reaction_free_energy_at_1_bar_kJ_mol": {"100 °C": -25.9, "200 °C": -11.0, "300 °C": 3.7, "400 °C": 18.2}, "rates": {"°C": [100, 200, 300, 400], "log10_rate_constant_cm3_per_molecule_and_s": {"ωB97M-V": [-9.5, -9.5, -9.5, -9.6], "PW6B95-D3(BJ)": [-9.5, -9.5, -9.4, -9.4], "PBE0-D3(BJ)": [-9.5, -9.5, -9.4, -9.4], "r²SCAN-D4": [-9.5, -9.5, -9.4, -9.4], "CCSD(T)": [-9.5, -9.5, -9.4, -9.5], "range": [0.0, 0.0, 0.1, 0.2]}, "ωB97M-V_log10_chance_per_collision": [0.0, 0.0, 0.0, -0.2], "ωB97M-V_limited_at_300_°C_by": "the reactants' meeting, so this is only a ceiling, and the need to line up can make the real rate far lower", "ωB97M-V_tunnelling_factor_at_the_highest_saddle": [1.0, 1.0, 1.0, 1.0]}, "doubts": ["A single product has to lose its energy in collisions, so at a reactor's low pressure the rate can be far lower, or the product may fall apart in another way.", "Some of these results are doubtful; see the notes after them."], "notes_on_the_results": {"doubts": ["Its highest saddle lies below the free reactants in electronic energy, where transition-state theory overstates the rate.", "In the product the parted bond is only 0.35 Å longer than it was, so some of it remains, as a bridge or as in a σ complex."]}, "run_times": ["search over shapes, conformers and spins, with the learned potential OrbMol-v2, 3 runs (3 to 9 atoms): 9 to 27 s each on 4 vCPUs (AMD EPYC, Intel Xeon).", "ωB97X-D3(BJ) relaxations and vibrations, and single points in four functionals, in PySCF, 3 runs (6 to 9 atoms): 133 to 836 s each on 8 vCPUs (AMD EPYC, Intel Xeon).", "ωB97X-D3(BJ) relaxations and vibrations, and single points in four functionals, in PySCF (3 atoms): 19 s on 4 vCPUs (AMD EPYC).", "search for a reaction's path, with the learned potential OrbMol-v2 (9 atoms): 148 s on 16 vCPUs (AMD EPYC).", "ωB97X-D3(BJ) single points along a path, in PySCF (9 atoms): 216 s on 8 vCPUs (AMD EPYC).", "ωB97X-D3(BJ) saddle search and vibrations, and single points in four functionals, in PySCF (9 atoms): 1,310 s on 8 vCPUs (AMD EPYC).", "ωB97X-D3(BJ) relaxation of a complex, its vibrations, and single points in four functionals, in PySCF (9 atoms): 482 s on 8 vCPUs (AMD EPYC).", "CCSD(T) in a triple-zeta basis, and MP2 in that and a quadruple-zeta one, in PySCF, 2 runs (9 atoms): 1,628 to 1,929 s each on 16 vCPUs (AMD EPYC).", "CCSD(T) in a triple-zeta basis, and MP2 in that and a quadruple-zeta one, in PySCF (6 atoms): 463 s on 8 vCPUs (AMD EPYC).", "CCSD(T) in a triple-zeta basis, and MP2 in that and a quadruple-zeta one, in PySCF (3 atoms): 7 s on 4 vCPUs (AMD EPYC).", "search for forms with a further donor on the metal, with the learned potential OrbMol-v2 (9 atoms): 47 s on 8 vCPUs (Intel Xeon)."]}